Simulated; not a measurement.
{"material": "P-6m2 GaSe(0001) on P-3m1 ZrSe₂(0001)", "family": "junctions of semiconductors and insulators", "design": {"substrate": "ZrSe2", "film": "GaSe", "fit": 1}, "method": "One abrupt interface between two stoichiometric slabs in vacuum, at 0 K, with the film strained to the substrate. Indices are on the axes of each space group's standard setting. Each crystal was relaxed beforehand in r²SCAN+rVV10 in VASP. The learned potential PET-MAD ranked its faces and endings, and with D3 chose the arrangement, and but for magnetic metals and some other magnets set the film's thinning and inner displacements and each slab's far face, which DFT holds as they are. r²SCAN+rVV10 in our DFT code (PAW, 480 eV, dipole correction) relaxed up to 6 Å on each side of the interface, and the same atoms of each slab alone, for up to three pairs of endings. The values are those of the pair with the highest work of separation less the cost of its two cuts, which is the potential's less what the bare slabs gain in DFT. Band edges are those of the unstrained bulk crystals in HSE06, plus any spin–orbit shift from r²SCAN in VASP, lined up by the atoms' potentials in each slab's middle, and followed to the interface along any field there.", "check_against_measurements": {"summary": "The valence offsets were compared with published measurements on 103 pairs, whatever face was measured, and the conduction offsets on 40, many of them derived from measured gaps. They were 0.91 and 0.93 eV off (root mean square). Half of the valence offsets were within 0.38 eV, but 19 missed by over 1 eV, and the worst by 3.9 eV. Sorted afterwards, those with a face that is said to be made neutral by a partly filled plane, or with a warning of a field, did no better than predicting no change, and those with a gap of over 6 eV were about 1.2 eV off. The work and the dipole are unchecked. About a fifth of the library was added after this comparison: most of its magnets, ordered alloys and semimetals, every crystal of over 24 atoms, and those with Pr, Nd or a noble gas.", "properties": {"valence offset": {"bar": "missed, with a mean error in a change of 0.92 eV, against a bar of 0.35 and 1.76 for predicting no change", "least_change_taken_as_resolved": "0.95 eV"}, "conduction offset": {"bar": "missed, with a mean error in a change of 0.70 eV, against a bar of 0.35 and 1.42 for predicting no change", "least_change_taken_as_resolved": "0.95 eV"}}}, "warnings": ["Nothing tests how far the two crystals would react in time, or whether this interface could be grown. Other faces, endings or oxygen contents can give very different values."], "substrate": {"formula": "ZrSe2", "space_group": "P-3m1", "lattice_lengths_A": [3.796, 3.796, 6.192], "face": "(0001)", "cells_in_the_ending": 1, "outer_planes_before_relaxing": "Se, Zr at 1.6 Å", "on_the_relaxed_bare_face": "each element's outermost atom lies at a depth of 0.0 Å for Se and 1.6 Å for Zr", "hse06_gap_eV": 0.85, "r2scan_rvv10_gap_without_spin_orbit_coupling_eV": 0.6, "spin_orbit_coupling_included": true, "bare_ionisation_energy_eV": 5.94, "bare_electron_affinity_eV": 5.1}, "film": {"formula": "GaSe", "space_group": "P-6m2", "lattice_lengths_A": [3.76, 3.76, 16.028], "face": "(0001)", "cells_in_the_ending": 1, "outer_planes_before_relaxing": "Se, Ga at 1.2 Å", "on_the_relaxed_bare_face": "each element's outermost atom lies at a depth of 0.0 Å for Se and 1.1 Å for Ga", "note": "The lattice lengths are the unstrained crystal's, and the bare levels the strained film's.", "hse06_gap_eV": 1.78, "r2scan_rvv10_gap_without_spin_orbit_coupling_eV": 1.39, "spin_orbit_coupling_included": true, "bare_ionisation_energy_eV": 5.46, "bare_electron_affinity_eV": 3.67}, "fit": "1 cell of GaSe(0001) on 1 of ZrSe₂(0001), with [11-20] along [11-20], in 12.5 Å² and 28 atoms; the film is strained by +1.0% and +1.0% in the plane and −0.5% along its normal", "values": {"valence_offset_eV": 0.37, "conduction_offset_eV": 1.3, "work_of_separation_J_per_m2": 0.29, "shortest_distance_across_A": 3.8, "interface_dipole_eV": -0.12, "alignment": "staggered (type II), with the lower conduction edge in ZrSe₂ and the higher valence edge in GaSe"}, "standard_errors": {"valence_offset_eV": 0.01, "conduction_offset_eV": 0.01, "shortest_distance_across_A": 0.01}, "definitions": {"valence_offset_eV": "The film's valence edge less the substrate's.", "conduction_offset_eV": "The film's conduction edge less the substrate's.", "work_of_separation_J_per_m2": "The energy to part the interface into two relaxed slabs, with the film still strained.", "shortest_distance_across_A": "The shortest distance between an atom of the substrate and one of the film.", "interface_dipole_eV": "How far joining raises the film's levels against the substrate's, from where a common vacuum level puts them.", "standard_errors": "Rough allowances for tied endings, a field in a slab, charge in r²SCAN's bands or a semimetal's gap on the k-mesh. They aren't statistical, and leave out the method's own error."}, "search": ["the learned potential PET-MAD, with D3's dispersion, relaxed 32 placings of 2 pairs of endings, and has a work of separation of 0.33 J/m² for this one", "ZrSe₂ ends, before relaxing and in one cell of its face, in Se, Zr at 1.6 Å", "GaSe ends, before relaxing and in one cell of its face, in Se, Ga at 1.2 Å"], "other_endings": ["in the same DFT with GaSe ending in another arrangement of the same planes, which ranks 0.00 J/m² behind: valence offset +0.38 eV, conduction offset +1.31 eV, dipole −0.13 eV and work of separation 0.29 J/m², with a bare ionisation energy of 5.44 eV for GaSe and Se–Se nearest across (its joined cell's furthest atom, of Zr, moved 0.05 Å)", "another pair of endings ties with the first, in this ranking or in the potential's alone, so its values could have come first"], "bonding": "shortest distance across 3.80 Å (Se–Se, the film's atom first); contacts within 1.17 times their covalent radii and 0.7 Å of both atoms' shortest: none", "structure": {"cell_A": [[3.796, 0.0, 0.0], [-1.898, 3.287, 0.0], [0.0, 0.0, 67.2]], "symbols": "Se Zr Se Se Zr Se Se Zr Se Se Zr Se Se Ga Ga Se Se Ga Ga Se Se Ga Ga Se Se Ga Ga Se", "substrate_atoms": 12, "positions_from_the_learned_potential_A": [[1.9, 1.1, 6.9], [1.89, 3.28, 8.46], [-0.0, 2.19, 10.02], [1.9, 1.1, 13.04], [0.0, 0.0, 14.6], [-0.0, 2.19, 16.17], [1.9, 1.1, 19.23], [0.0, 0.0, 20.8], [-0.0, 2.19, 22.36], [1.88, 1.1, 25.39], [3.78, 0.01, 26.95], [-0.02, 2.2, 28.51], [-0.01, 2.22, 60.3], [1.89, 1.12, 59.16], [1.89, 1.12, 56.71], [-0.01, 2.21, 55.57], [1.89, 1.12, 52.31], [-0.01, 0.02, 51.17], [-0.01, 0.02, 48.73], [1.89, 1.12, 47.59], [-0.01, 2.21, 44.34], [1.89, 1.12, 43.19], [1.89, 1.12, 40.76], [-0.01, 2.21, 39.61], [1.89, 1.12, 36.36], [-0.01, 0.02, 35.21], [-0.0, 0.02, 32.77], [1.9, 1.12, 31.64]], "relaxed_positions_A": [[1.9, 1.1, 6.9], [1.89, 3.28, 8.46], [-0.0, 2.19, 10.02], [1.9, 1.1, 13.04], [0.0, 0.0, 14.6], [0.0, 2.19, 16.17], [1.9, 1.1, 19.23], [0.0, 0.0, 20.8], [0.0, 2.19, 22.36], [1.89, 1.1, 25.4], [3.78, 0.01, 26.96], [-0.01, 2.2, 28.53], [-0.01, 2.21, 60.29], [1.89, 1.12, 59.15], [1.89, 1.11, 56.7], [-0.01, 2.21, 55.56], [1.89, 1.12, 52.3], [-0.01, 0.02, 51.16], [-0.01, 0.02, 48.73], [1.89, 1.12, 47.58], [-0.0, 2.21, 44.33], [1.89, 1.12, 43.18], [1.89, 1.11, 40.75], [-0.01, 2.21, 39.61], [1.89, 1.12, 36.35], [-0.01, 0.02, 35.21], [-0.0, 0.02, 32.78], [1.9, 1.12, 31.64]], "largest_force_eV_per_A": 0.01}, "run_times": ["structure search with the learned potential PET-MAD and D3 (28 atoms): 90 s on 16 vCPUs (Intel Xeon).", "r²SCAN+rVV10 potentials and edges of a bulk crystal in our DFT code, 2 runs (3 to 8 atoms): 5 to 6 s each on 16 vCPUs (AMD EPYC).", "HSE06 band edges of a bulk crystal in our DFT code, 2 runs (3 to 8 atoms): 7 to 9 s each on 16 vCPUs (AMD EPYC).", "r²SCAN+rVV10 relaxation of a slab in our DFT code, 5 runs (12 to 28 atoms): 14 to 278 s each on 16 vCPUs (AMD EPYC, Intel Xeon).", "r²SCAN+rVV10 single point of a slab in our DFT code, 5 runs (12 to 28 atoms): 16 to 49 s each on 16 vCPUs (AMD EPYC)."]}